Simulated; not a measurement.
{"material": "amorphous Si₈₇Al₁₃ oxide", "family": "silicate, aluminate and oxynitride glasses", "design": {"Al": 13, "Mg": 0, "Sr": 0, "La": 0, "Y": 0, "Sc": 0, "Ta": 0, "Ti": 0, "nitrogen": 0}, "nominal_atomic_percent": {"Si": 29.64, "Al": 4.43, "O": 65.93}, "method": "One small cell of this glass, which a learned potential quenched from the melt. r²SCAN in the DFT code relaxed the atoms without spin, in a cell whose volume the potential had set, and HSE06 was run on the result. A gap lies between a cell's highest filled and lowest empty levels at Γ, so tail and defect states count. The formation energy is from the elements' crystals and O₂ and N₂ molecules, with no correction. The quench is many orders of magnitude faster than any real melt's, and the glass has no hydrogen or pores, so a deposited film may be denser or lighter. This composition may crystallise or unmix when it is really melted.", "check_against_measurements": "None of these values has been checked against measurements.", "atoms_in_the_cell": {"Al": 2, "O": 53, "Si": 25}, "shows_crystalline_order": false, "formation_energy_ev_per_atom": -2.904, "r2scan_gap_ev": 5.043, "hse06_gap_ev": 6.145, "relaxation": {"converged": true, "steps": 5, "energy_change_ev": -0.077, "largest_force_left_ev_per_angstrom": 0.046}, "structure_from_the_learned_potential": {"cubic_cell_side_angstrom": 10.664, "positions_angstrom": {"Al": [[7.312, 0.852, 5.396], [7.182, 6.093, 4.854]], "O": [[0.622, 8.489, 0.995], [8.722, 7.706, 1.095], [10.348, 6.372, 7.236], [9.802, 3.738, 7.324], [8.031, 5.467, 6.272], [2.712, 6.518, 0.758], [2.745, 5.443, 9.004], [0.858, 0.361, 1.774], [2.891, 9.596, 5.658], [10.34, 5.04, 5.004], [4.39, 3.406, 5.403], [5.055, 6.194, 8.048], [2.032, 10.562, 7.849], [3.328, 4.861, 3.592], [8.203, 5.547, 3.527], [8.138, 2.357, 8.936], [6.682, 10.049, 6.477], [5.003, 0.374, 1.787], [5.888, 1.355, 4.572], [3.281, 4.039, 0.817], [4.506, 8.342, 1.89], [8.652, 8.349, 6.752], [6.601, 0.252, 8.986], [3.198, 1.37, 4.456], [0.925, 4.501, 0.021], [0.539, 10.521, 9.944], [8.155, 1.953, 6.359], [5.529, 5.646, 4.799], [3.243, 5.615, 6.281], [10.471, 4.507, 2.445], [0.846, 0.152, 4.379], [8.183, 0.752, 0.411], [9.75, 9.427, 2.844], [2.925, 7.849, 7.703], [10.233, 1.1, 7.835], [4.753, 2.883, 2.635], [4.461, 9.983, 7.793], [7.176, 2.159, 2.279], [9.218, 5.345, 0.193], [7.083, 6.338, 9.937], [9.501, 2.865, 0.792], [4.803, 7.433, 10.26], [2.862, 9.926, 0.524], [5.983, 2.14, 0.03], [6.457, 8.378, 8.461], [3.003, 9.878, 3.133], [7.039, 7.834, 4.815], [0.098, 9.036, 7.818], [10.42, 6.959, 3.057], [8.321, 10.245, 4.765], [4.997, 5.702, 1.735], [9.252, 7.537, 9.252], [9.458, 1.323, 2.934]], "Si": [[3.038, 9.431, 7.267], [10.031, 8.108, 1.987], [6.03, 9.832, 7.973], [7.761, 8.996, 5.597], [4.056, 4.445, 2.195], [5.881, 7.044, 9.149], [9.761, 7.789, 7.757], [1.224, 9.961, 0.61], [10.221, 4.299, 0.865], [4.128, 4.984, 5.063], [3.441, 6.284, 7.76], [2.46, 10.58, 4.457], [9.586, 5.123, 6.464], [0.493, 10.518, 8.335], [4.566, 2.191, 4.397], [9.803, 5.513, 3.536], [4.263, 7.009, 1.037], [9.102, 2.286, 7.599], [8.564, 6.74, 10.453], [10.548, 0.142, 3.062], [3.88, 9.832, 1.8], [7.251, 1.406, 9.881], [8.639, 1.785, 1.623], [5.74, 1.815, 1.616], [2.399, 5.133, 10.576]]}}, "structure_relaxed_by_dft": {"cubic_cell_side_angstrom": 10.664, "positions_angstrom": {"Al": [[7.3, 0.832, 5.418], [7.176, 6.087, 4.84]], "O": [[0.596, 8.48, 0.988], [8.698, 7.708, 1.098], [10.346, 6.356, 7.252], [9.797, 3.725, 7.312], [8.036, 5.485, 6.261], [2.728, 6.517, 0.806], [2.763, 5.474, 9.031], [0.854, 0.342, 1.768], [2.896, 9.642, 5.659], [10.342, 5.052, 5.007], [4.433, 3.397, 5.405], [5.067, 6.216, 8.023], [2.032, 10.574, 7.865], [3.328, 4.818, 3.606], [8.194, 5.514, 3.522], [8.147, 2.375, 8.953], [6.67, 10.021, 6.468], [4.97, 0.402, 1.79], [5.875, 1.326, 4.565], [3.299, 4.052, 0.83], [4.534, 8.364, 1.891], [8.66, 8.346, 6.74], [6.606, 0.266, 8.96], [3.195, 1.382, 4.413], [0.943, 4.509, 0.034], [0.523, 10.509, 9.943], [8.111, 1.944, 6.39], [5.496, 5.682, 4.814], [3.231, 5.573, 6.309], [10.472, 4.503, 2.446], [0.843, 0.162, 4.368], [8.178, 0.76, 0.41], [9.75, 9.424, 2.84], [2.93, 7.853, 7.666], [10.209, 1.076, 7.837], [4.779, 2.895, 2.636], [4.453, 9.978, 7.8], [7.187, 2.154, 2.278], [9.249, 5.367, 0.173], [7.093, 6.319, 9.931], [9.491, 2.881, 0.775], [4.804, 7.397, 10.263], [2.854, 9.905, 0.526], [5.984, 2.128, 0.036], [6.458, 8.384, 8.482], [2.969, 9.862, 3.122], [7.084, 7.837, 4.763], [0.131, 9.02, 7.804], [10.391, 6.951, 3.051], [8.326, 10.257, 4.779], [5.004, 5.716, 1.777], [9.247, 7.578, 9.255], [9.475, 1.337, 2.917]], "Si": [[3.029, 9.446, 7.263], [10.011, 8.094, 1.985], [6.025, 9.829, 7.964], [7.771, 8.983, 5.578], [4.061, 4.455, 2.209], [5.893, 7.035, 9.145], [9.765, 7.781, 7.748], [1.214, 9.941, 0.607], [10.228, 4.315, 0.87], [4.125, 4.973, 5.082], [3.45, 6.289, 7.763], [2.453, 10.597, 4.441], [9.582, 5.12, 6.46], [0.484, 10.509, 8.333], [4.574, 2.186, 4.393], [9.794, 5.5, 3.541], [4.279, 7.012, 1.058], [9.092, 2.285, 7.6], [8.568, 6.756, 10.451], [10.543, 0.136, 3.055], [3.867, 9.836, 1.803], [7.254, 1.409, 9.878], [8.649, 1.789, 1.61], [5.749, 1.819, 1.619], [2.408, 5.154, 10.6]]}}, "run_times": ["a learned potential's quench at 7 K/ps in LAMMPS, 4 melts to a run, 4 runs (399 to 402 atoms): 2,742 to 4,187 s each on 4 vCPUs (AMD EPYC, Intel Xeon).", "a learned potential's quench of 6 small cells in LAMMPS (82 atoms): 323 s on 4 vCPUs (Intel Xeon).", "r²SCAN relaxation, 6 runs (80 to 82 atoms): 19 to 41 s each on 16 vCPUs (AMD EPYC, Intel Xeon).", "r²SCAN single point, 6 runs (80 to 82 atoms): 6 to 11 s each on 16 vCPUs (AMD EPYC, Intel Xeon).", "HSE06 single point, 6 runs (80 to 82 atoms): 13 to 27 s each on 16 vCPUs (AMD EPYC, Intel Xeon)."]}